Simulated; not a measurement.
{"material": "I4₁/amd Sn(100) on Ibam SiS₂(010)", "family": "metals on semiconductors and insulators", "design": {"substrate": "SiS2", "film": "Sn", "fit": 1}, "method": "One abrupt interface between two stoichiometric slabs in vacuum, at 0 K, with the film strained to the substrate. Indices are on the axes of each space group's standard setting. Each crystal was relaxed beforehand in r²SCAN+rVV10 in VASP. The learned potential PET-MAD ranked its faces and endings, and with D3 chose the arrangement, and but for magnetic metals and some other magnets set the film's thinning and inner displacements and each slab's far face, which DFT holds as they are. r²SCAN+rVV10 in our DFT code (PAW, 480 eV, dipole correction) relaxed up to 6 Å on each side of the interface, and the same atoms of each slab alone, for up to three pairs of endings. The values are those of the pair with the highest work of separation less the cost of its two cuts, which is the potential's less what the bare slabs gain in DFT. Band edges are those of the unstrained bulk crystals in HSE06, plus any spin–orbit shift from r²SCAN in VASP, lined up by the atoms' potentials in each slab's middle, and followed to the interface along any field there.", "check_against_measurements": {"summary": "The barriers were compared with published measurements on 249 pairs, whatever face was measured and with a pair's two barriers related by its measured gap, and were 0.45 eV off for electrons and 0.53 for holes (root mean square), with the largest misses on wide gaps. Their differences between two substrates under one metal beat predicting none, though for electrons only narrowly without the gaps of over 5 eV, but those between two metals on one substrate didn't: they were 0.44 eV off against 0.38, though 70% of those measured at 0.2 eV or more had the right sign. The works were compared with those of 62 pairs, mostly from liquid drops on ceramics or glass and then raised by 28% (the median by which the solid metals' calculated surface energies exceed their liquids' measured surface tensions), and were 0.76 J/m² too high on average, most of all on nitrides, SiC and diamond, and their differences were worse than predicting none (1.04 against 0.54 J/m²). The dipole is unchecked. Where two metals' barriers were calculated to differ by 0.65 eV or more, the measured difference was typically a third of that, so a ranking of metals is the calculation's, and may not hold in real contacts. The 25 electron barriers that were calculated at 0.6 eV or less, with 1.5 eV or more for holes, were 0.5 eV too low on average. About a fifth of the library was added after this comparison: most of its magnets, ordered alloys and semimetals, every crystal of over 24 atoms, and those with Pr, Nd or a noble gas. Eleven electron barriers with those metals, seven of them Cr's, were then 0.77 eV off, or 0.43 without Cr on BN, which was 2.2 eV too low. Three more were stopped unfinished.", "properties": {"electron barrier": {"bar": "missed, with an error in a change of substrate of 0.63 eV, against a bar of 0.40 and 1.31 for predicting no change", "least_change_taken_as_resolved": "0.65 eV"}, "hole barrier": {"bar": "missed, with an error in a change of substrate of 0.80 eV, against a bar of 0.40 and 1.71 for predicting no change", "least_change_taken_as_resolved": "0.8 eV"}}, "failed": {"a barrier's change between two metals on one substrate": "an error of 0.44 eV, against a bar of 0.40 and 0.38 for predicting no change", "work of separation": "an error in a change of 1.04 J/m², against a bar of 0.45 and 0.54 for predicting no change"}}, "known_limit": "Against measurements of liquid metals on crystals with a gap, this method's works of separation did worse than predicting no change. They are those of ideal, clean faces, and can be many times the measured ones, above all on diamond, SiC and nitrides. Our DFT code often warns that a k-mesh, which is shifted off Γ, lacks the crystal's symmetry. For 107 bulk crystals with that warning, the HSE06 gaps were within 0.1 eV of VASP's. Its effect on the slabs is untested.", "warnings": ["Nothing tests how far the two crystals would react in time, or whether this interface could be grown. Other faces, endings or oxygen contents can give very different values."], "caution": "Some of these results are doubtful; see the notes after them.", "substrate": {"formula": "SiS2", "space_group": "Ibam", "lattice_lengths_A": [5.58, 9.494, 5.525], "face": "(010)", "cells_in_the_ending": 1, "outer_planes_before_relaxing": "S₂, Si₂ at 1.1 Å, S₂ at 2.3 Å", "on_the_relaxed_bare_face": "each element's outermost atom lies at a depth of 0.0 Å for S and 1.2 Å for Si", "hse06_gap_eV": 3.88, "r2scan_rvv10_gap_without_spin_orbit_coupling_eV": 3.13, "spin_orbit_coupling_included": false, "bare_ionisation_energy_eV": 6.88, "bare_electron_affinity_eV": 3.01}, "film": {"formula": "Sn", "space_group": "I4_1/amd", "lattice_lengths_A": [5.836, 5.836, 3.185], "face": "(100)", "cells_in_the_ending": 1, "outer_planes_before_relaxing": "Sn₂, Sn₂ at 2.9 Å", "note": "The lattice lengths are the unstrained crystal's, and the bare levels the strained film's.", "bare_work_function_eV": 4.2}, "fit": "5 cells of Sn(100) on 3 of SiS₂(010), with [010] along [100], in 92.5 Å² and 112 atoms; the film is strained by +4.1% and −4.4% in the plane and +0.8% along its normal", "values": {"electron_barrier_eV": 1.11, "hole_barrier_eV": 2.77, "work_of_separation_J_per_m2": 0.24, "shortest_distance_across_A": 3.66, "interface_dipole_eV": 0.08}, "standard_errors": {}, "definitions": {"electron_barrier_eV": "The substrate's conduction edge less the Fermi level.", "hole_barrier_eV": "The Fermi level less the substrate's valence edge.", "work_of_separation_J_per_m2": "The energy to part the interface into two relaxed slabs, with the film still strained.", "shortest_distance_across_A": "The shortest distance between an atom of the substrate and one of the film.", "interface_dipole_eV": "How far joining raises the film's levels against the substrate's, from where a common vacuum level puts them."}, "search": ["the learned potential PET-MAD, with D3's dispersion, relaxed 32 placings, and has a work of separation of 0.21 J/m² for this one", "SiS₂ ends, before relaxing and in one cell of its face, in S₂, Si₂ at 1.1 Å, S₂ at 2.3 Å", "Sn ends, before relaxing and in one cell of its face, in Sn₂, Sn₂ at 2.9 Å"], "other_endings": [], "bonding": "shortest distance across 3.66 Å (Sn–S, the film's atom first); contacts within 1.17 times their covalent radii and 0.7 Å of both atoms' shortest: none", "structure": {"cell_A": [[0.0, 5.58, 0.0], [-16.574, 0.0, 0.0], [0.0, 0.0, 43.2]], "symbols": "S S Si Si S S S S Si Si S S S S Si Si S S S S Si Si S S S S Si Si S S S S Si Si S S S S Si Si S S S S Si Si S S S S Si Si S S S S Si Si S S S S Si Si S S S S Si Si S S Sn Sn Sn Sn Sn Sn Sn Sn Sn Sn Sn Sn Sn Sn Sn Sn Sn Sn Sn Sn Sn Sn Sn Sn Sn Sn Sn Sn Sn Sn Sn Sn Sn Sn Sn Sn Sn Sn Sn Sn", "substrate_atoms": 72, "positions_from_the_learned_potential_A": [[-11.05, 3.94, 7.06], [-8.29, 1.65, 7.06], [-6.91, 2.79, 8.21], [-9.67, 2.79, 8.21], [-11.05, 1.63, 9.35], [-8.29, 3.95, 9.36], [-8.29, 1.17, 11.92], [-11.05, 4.41, 11.92], [-9.67, 5.58, 13.05], [-6.91, 5.58, 13.05], [-8.29, 4.41, 14.18], [-11.05, 1.17, 14.18], [-11.05, 3.96, 16.67], [-8.29, 1.62, 16.67], [-6.91, 2.79, 17.8], [-9.67, 2.79, 17.8], [-11.05, 1.62, 18.93], [-8.29, 3.96, 18.93], [-8.3, 1.17, 21.47], [-11.04, 4.4, 21.47], [-9.67, 5.57, 22.59], [-6.9, 0.0, 22.57], [-8.27, 4.42, 23.74], [-5.51, 1.15, 23.71], [-5.53, 3.94, 7.06], [-2.76, 1.65, 7.06], [-1.38, 2.79, 8.21], [-4.15, 2.79, 8.21], [-5.53, 1.63, 9.35], [-2.77, 3.95, 9.36], [-2.76, 1.17, 11.92], [-5.52, 4.41, 11.92], [-4.14, 5.58, 13.05], [-1.38, 5.58, 13.05], [-2.76, 4.41, 14.18], [-5.52, 1.17, 14.18], [-5.52, 3.96, 16.67], [-2.76, 1.62, 16.67], [-1.38, 2.79, 17.8], [-4.14, 2.79, 17.8], [-5.52, 1.62, 18.93], [-2.76, 3.96, 18.93], [-2.77, 1.16, 21.41], [-5.54, 4.41, 21.43], [-4.14, 5.57, 22.54], [-1.38, 5.58, 22.53], [-2.76, 4.42, 23.69], [-0.01, 1.16, 23.69], [-0.0, 3.94, 7.06], [-13.81, 1.65, 7.06], [-12.43, 2.79, 8.21], [-15.2, 2.79, 8.21], [-0.0, 1.63, 9.35], [-13.81, 3.95, 9.36], [-13.81, 1.17, 11.92], [-16.57, 4.41, 11.92], [-15.19, 5.58, 13.05], [-12.43, 5.58, 13.05], [-13.81, 4.41, 14.18], [-16.57, 1.17, 14.18], [-16.57, 3.96, 16.67], [-13.81, 1.62, 16.67], [-12.43, 2.79, 17.8], [-15.19, 2.79, 17.8], [-16.57, 1.62, 18.93], [-13.81, 3.96, 18.93], [-13.79, 1.17, 21.45], [-16.56, 4.41, 21.41], [-15.19, 0.0, 22.55], [-12.43, 5.57, 22.59], [-13.83, 4.42, 23.73], [-11.05, 1.14, 23.75], [-3.2, 2.52, 36.14], [-1.36, 5.31, 36.14], [-1.62, 5.31, 33.17], [-2.94, 2.52, 33.17], [-3.24, 2.52, 30.21], [-1.33, 5.31, 30.23], [-1.56, 5.31, 27.26], [-3.02, 2.51, 27.24], [-6.52, 2.52, 36.14], [-4.68, 5.31, 36.14], [-4.94, 5.31, 33.17], [-6.25, 2.52, 33.17], [-6.55, 2.52, 30.22], [-4.65, 5.3, 30.22], [-4.88, 5.31, 27.26], [-6.34, 2.53, 27.25], [-9.83, 2.52, 36.14], [-7.99, 5.31, 36.14], [-8.25, 5.31, 33.17], [-9.57, 2.52, 33.17], [-9.87, 2.52, 30.21], [-7.96, 5.31, 30.25], [-8.19, 5.33, 27.28], [-9.65, 2.53, 27.24], [-13.14, 2.52, 36.14], [-11.31, 5.31, 36.14], [-11.57, 5.31, 33.17], [-12.88, 2.52, 33.17], [-13.18, 2.52, 30.21], [-11.27, 5.31, 30.23], [-11.51, 5.3, 27.26], [-12.96, 2.51, 27.23], [-16.46, 2.52, 36.14], [-14.62, 5.31, 36.14], [-14.88, 5.31, 33.17], [-16.2, 2.52, 33.17], [-16.5, 2.52, 30.22], [-14.59, 5.31, 30.23], [-14.82, 5.33, 27.27], [-16.27, 2.54, 27.26]], "relaxed_positions_A": [[-11.05, 3.94, 7.06], [-8.29, 1.65, 7.06], [-6.91, 2.79, 8.21], [-9.67, 2.79, 8.21], [-11.05, 1.63, 9.35], [-8.29, 3.95, 9.36], [-8.29, 1.17, 11.92], [-11.05, 4.41, 11.92], [-9.67, 5.58, 13.05], [-6.91, 5.58, 13.05], [-8.29, 4.41, 14.18], [-11.05, 1.17, 14.18], [-11.05, 3.96, 16.67], [-8.29, 1.62, 16.67], [-6.91, 2.79, 17.8], [-9.67, 2.79, 17.8], [-11.05, 1.62, 18.93], [-8.29, 3.96, 18.93], [-8.29, 1.17, 21.46], [-11.05, 4.4, 21.46], [-9.67, 5.58, 22.59], [-6.9, 0.0, 22.59], [-8.28, 4.43, 23.74], [-5.52, 1.15, 23.73], [-5.53, 3.94, 7.06], [-2.76, 1.65, 7.06], [-1.38, 2.79, 8.21], [-4.15, 2.79, 8.21], [-5.53, 1.63, 9.35], [-2.77, 3.95, 9.36], [-2.76, 1.17, 11.92], [-5.52, 4.41, 11.92], [-4.14, 5.58, 13.05], [-1.38, 5.58, 13.05], [-2.76, 4.41, 14.18], [-5.52, 1.17, 14.18], [-5.52, 3.96, 16.67], [-2.76, 1.62, 16.67], [-1.38, 2.79, 17.8], [-4.14, 2.79, 17.8], [-5.52, 1.62, 18.93], [-2.76, 3.96, 18.93], [-2.76, 1.16, 21.44], [-5.53, 4.41, 21.45], [-4.14, 5.58, 22.58], [-1.38, 5.58, 22.57], [-2.76, 4.43, 23.73], [-0.0, 1.15, 23.72], [-0.0, 3.94, 7.06], [-13.81, 1.65, 7.06], [-12.43, 2.79, 8.21], [-15.2, 2.79, 8.21], [-0.0, 1.63, 9.35], [-13.81, 3.95, 9.36], [-13.81, 1.17, 11.92], [-16.57, 4.41, 11.92], [-15.19, 5.58, 13.05], [-12.43, 5.58, 13.05], [-13.81, 4.41, 14.18], [-16.57, 1.17, 14.18], [-16.57, 3.96, 16.67], [-13.81, 1.62, 16.67], [-12.43, 2.79, 17.8], [-15.19, 2.79, 17.8], [-16.57, 1.62, 18.93], [-13.81, 3.96, 18.93], [-13.81, 1.17, 21.45], [-16.57, 4.41, 21.44], [-15.19, -0.0, 22.58], [-12.43, 5.58, 22.59], [-13.82, 4.42, 23.73], [-11.05, 1.15, 23.74], [-3.21, 2.52, 36.09], [-1.37, 5.31, 36.09], [-1.63, 5.31, 33.12], [-2.94, 2.52, 33.12], [-3.21, 2.51, 30.14], [-1.36, 5.31, 30.18], [-1.49, 5.31, 27.25], [-3.08, 2.51, 27.2], [-6.52, 2.52, 36.09], [-4.68, 5.31, 36.09], [-4.94, 5.31, 33.12], [-6.26, 2.52, 33.12], [-6.53, 2.53, 30.16], [-4.68, 5.3, 30.17], [-4.81, 5.31, 27.23], [-6.41, 2.53, 27.23], [-9.84, 2.52, 36.09], [-8.0, 5.31, 36.09], [-8.26, 5.31, 33.12], [-9.57, 2.52, 33.12], [-9.83, 2.52, 30.15], [-7.99, 5.32, 30.2], [-8.12, 5.32, 27.28], [-9.7, 2.53, 27.22], [-13.15, 2.52, 36.09], [-11.31, 5.31, 36.09], [-11.57, 5.31, 33.12], [-12.89, 2.52, 33.12], [-13.16, 2.52, 30.14], [-11.3, 5.3, 30.17], [-11.44, 5.31, 27.24], [-13.03, 2.51, 27.2], [-16.46, 2.52, 36.09], [-14.63, 5.31, 36.09], [-14.89, 5.31, 33.12], [-16.2, 2.52, 33.12], [-16.47, 2.53, 30.17], [-14.62, 5.31, 30.18], [-14.77, 5.32, 27.26], [-16.34, 2.54, 27.25]], "largest_force_eV_per_A": 0.026}, "notes_on_the_results": {"warnings": ["In the joined cell, through much of the slab of Sn, some distances between neighbours have changed by about 0.4 Å beyond any strain, so it may no longer have the structure that is named."]}, "run_times": ["structure search with the learned potential PET-MAD and D3 (112 atoms): 196 s on 16 vCPUs (AMD EPYC).", "r²SCAN+rVV10 potentials and edges of a bulk crystal in our DFT code (6 atoms): 4 s on 16 vCPUs (AMD EPYC).", "HSE06 band edges of a bulk crystal in our DFT code (6 atoms): 7 s on 16 vCPUs (AMD EPYC).", "r²SCAN+rVV10 relaxation of a slab in our DFT code, 3 runs (40 to 112 atoms): 61 to 277 s each on 16 vCPUs (Intel Xeon).", "r²SCAN+rVV10 single point of a slab in our DFT code, 3 runs (40 to 112 atoms): 65 to 331 s each on 16 vCPUs (AMD EPYC, Intel Xeon)."]}